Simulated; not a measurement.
{"series": "Thermal ALD from Mo(N(CH3)2)4 and O2 and then H2", "what_changes": "the film or its face", "about": "These values are gathered from the members' own records, and the series may have further members that aren't given here. A pair of members is compared in the methods that have both. The methods disagree on it if two put it in opposite orders, each by more than any stated margin, and it's otherwise too close to tell if one is within that margin. Signs are counted likewise. A percentage is null where the mean size is within the margin. Agreement between methods doesn't show that they're right.", "quantities": [{"quantity": "the lowest temperature at which the film grows, limited or not, in K", "methods_and_checks": ["Our own mean-field simulations of thermal ALD on one face of the film, every 25 °C from 50 to 650 °C, with rate constants from plane-wave DFT: rev-vdW-DF2's structures and vibrations, and each functional's single points. Doses are 10 Pa of the precursor for 2 s and 100 Pa of each co-reactant for 10 s. optB88-vdW is close kin to rev-vdW-DF2, and RPBE has no dispersion, which can give a molecule a false barrier to landing. The model has only the film's own surface and buries free carbon only where a quantity says so, so it can miss the decomposition that ends a real window. It assumes that by-products never return, so that an uphill cycle can run, that a dose of Si or B limits itself, and that just one layer of a compound film can react in a cycle, and mixes freely. It also assumes that H and a co-reactant's own species don't crowd the precursor's, though in DFT's layers they do. Many windows rest on that, so a note gives rev-vdW-DF2's value with shared crowding where it differs. Each cycle has its own list of steps, whose choice can change a carbon-bearing precursor's growth hundreds of times, and decide whether there is any. A full layer can jam, since a step's products need their whole size in it, which can give a false lack of growth. Growth can be very sensitive to those sizes: making one residue 7% smaller cut one cycle's a hundredfold, and giving fragments that differ only in H their own sizes, in place of one, moved some onsets by over 200 K, in several functionals alike. Growth counts as the film's where it's near its composition, the precursor doesn't go on depositing with its residues, and no one foreign solid stays favoured, with over one atom a nm² of its foreign elements on the face, through all the doses (in unlimited growth, the precursor's) of the last cycle, or of most of the last ones where they swing. One usually is after some dose, so a real film may be impure. Growth doesn't count as self-limited where a longer dose of the precursor, or of a co-reactant with Al or Zn, was found to raise the deposit steeply, to several layers. All four functionals put every checked deposition from a halide, a carbonyl or RuO4 too far uphill, by about half of its enthalpy's mean size, so a lack of growth, or etching, may be false even where they agree. This model missed our pass mark against published processes (70% of each outcome right, and temperatures within 50 K, better than guessing their median and 75% in order). So did an earlier version, whose cases guided its changes. It ran at its own doses, on flat faces, and is fitted to no case, but wasn't built blind to any. Growth counted, self-limited or not, at any temperature that the paper tried, unless one foreign solid stayed favoured. The figures are rev-vdW-DF2's. Its new cases are too few for a pass. Of 6 processes that grew the metal, it grew it in 3, but all of those are just old cases with one more dose. In 6 that grew an oxide or a nitride, it grew no metal, but nothing else either. For 7 precursors, its temperatures of decomposition were a mean 219 K from the published ones (42% of the absolute temperature; +162 K with its sign), or 120 K (23%; +40 K) if their carbon can become graphite, against 85 K for guessing their median. Many of the published ones are only upper bounds, and one is disputed. On the old cases, which are no test of the changes, it grew the metal in 19 of the 24 that did (RPBE in 4, and rev-vdW-DF2 in 2 if every adsorbate crowds every other), and wrongly in 3 of the 11 that didn't. It was off by 78 K (16%; +58 K) in 18 lowest reported temperatures of growth, against 47 K for guessing, and by 267 K (50%; +255 K) in 8 of decomposition, or 126 K (24%; +37 K) with graphite, against 86 K. Temperatures outside 50 to 650 °C count as those ends, and without graphite 9 of the 15 precursors didn't decompose below 650 °C. Most of the processes that grew the metal burn the ligands of Ru, Rh or Ir, and none confirms the model's growth from a chloride, or of a silicide or an aluminide. The model also missed our pass mark on published processes for Co, Cu, Ni, Pt, W and four nitrides, with no silicide or aluminide among them. They were listed beforehand, but the model was then changed after runs on closely related cycles, and a few weren't calculated. In rev-vdW-DF2 it grew the metal in 13 of 15 that did (7 if every adsorbate crowds every other, and 4 in RPBE), though two of those were only a Cu precursor's own decomposition. The count stayed at 13 until more of nitrogen's steps were added, which made it 14, but that came after these results had been seen, so the gain is no test. It grew the metal in just 2 of 12 more that had been set aside as poorer tests. It grew a conducting nitride in 2 of 10 that did, and only from 450 °C. Of 28 that gave an oxide, another nitride or nothing, it wrongly grew the conductor in 11 (4 with that crowding), and nothing in 14. With O₂ or O₃ as the only co-reactant, all 12 processes of Co, Cu, Ni and W really gave oxides, but it gave the metal in 7. It was off by a mean 122 K (23% of the absolute temperature; +89 K with its sign) in 11 lowest reported temperatures of growth, most of all on the nitrides, against 79 K for guessing their median. In 11 temperatures of decomposition, many only bounds and none on Cu or Ni, it was off by 264 K (51%; +264 K), or 135 K (26%; +84 K) with graphite, against 66 K. Those figures count as 650 °C the 2 that didn't grow below that, and the 7 that didn't decompose (1 with graphite)."], "members": [{"member": "Mo(110)", "note": "None up to 923 K in RPBE. With shared crowding, none. At 525 °C rev-vdW-DF2 favours solid MoC after Mo(N(CH3)2)4, by 0.30 eV an atom; and MoO2 after O2, by 1.41 eV an atom. The model keeps such atoms on top, for another dose to remove, so a real film may be less pure, or that solid. The precursor's carbon has no sink in the model's main runs, so any that stays shuts the face, and limits the growth by assumption. A lack of deposition by the precursor alone, or a window's upper end, is therefore no sign that it's stable. In the other limit, if its carbon can also become graphite with no barrier, which may be too easy, the precursor alone first goes on depositing at 525 °C in rev-vdW-DF2. Only bare C atoms and chains become graphite, so any other fragments can jam the face, and delay that by over 100 K. Near or below the simulated amounts of O*, DFT's layers rebuild the face or react, so their saturation is unsure, and a real face may go on reacting.", "rev-vdW-DF2": 798.0, "r²SCAN+rVV10": 848.0, "optB88-vdW": 798.0}, {"member": "Mo(111)", "note": "None up to 923 K in RPBE. With shared crowding, 898 K. The cycles already deposit from 573 K in rev-vdW-DF2 (solid MoO2), 623 K in r²SCAN+rVV10 (solid MoO2) and 598 K in optB88-vdW (solid MoO2), and only the favouring of that solid keeps this from counting. How much of it would form wasn't calculated. At 375 °C rev-vdW-DF2 favours solid MoC after Mo(N(CH3)2)4, by 0.30 eV an atom; and MoO2 after O2, by 1.53 eV an atom. The model keeps such atoms on top, for another dose to remove, so a real film may be less pure, or that solid. The precursor's carbon has no sink in the model's main runs, so any that stays shuts the face, and limits the growth by assumption. A lack of deposition by the precursor alone, or a window's upper end, is therefore no sign that it's stable. In the other limit, if its carbon can also become graphite with no barrier, which may be too easy, the precursor alone first goes on depositing at 225 °C in rev-vdW-DF2. Only bare C atoms and chains become graphite, so any other fragments can jam the face, and delay that by over 100 K. MoO3 leaves as fast as its vapour pressure in the model allows at 625 to 650 °C in rev-vdW-DF2; 300 to 375 °C in RPBE. That rate is an upper bound, and the pressure can be several powers of ten off, so any etching, onset or end of growth there is unsure. Up to 400 °C the film is etched as MoO3 in only some functionals (325 to 400 °C in RPBE), so that may be their error. At 325 °C that gas's vapour pressure is about 1e-17 Pa in rev-vdW-DF2, 1e-21 Pa in r²SCAN+rVV10, 1e-19 Pa in optB88-vdW and 1e-6 Pa in RPBE. Near or below the simulated amounts of N* and O*, DFT's layers rebuild the face or react, so their saturation is unsure, and a real face may go on reacting.", "rev-vdW-DF2": 623.0, "r²SCAN+rVV10": 648.0, "optB88-vdW": 648.0}, {"member": "Mo(321)", "note": "None up to 923 K in RPBE. With shared crowding, none. The cycles already deposit from 598 K in rev-vdW-DF2 (solid MoO2), 623 K in r²SCAN+rVV10 (solid MoO2) and 623 K in optB88-vdW (solid MoO2), and only the favouring of that solid keeps this from counting. How much of it would form wasn't calculated. At 375 °C rev-vdW-DF2 favours solid MoC after Mo(N(CH3)2)4, by 0.31 eV an atom; and MoO2 after O2, by 1.53 eV an atom; and MoO2 after H2, by 0.40 eV an atom. The model keeps such atoms on top, for another dose to remove, so a real film may be less pure, or that solid. In the model all sites are alike, and each fragment and top has the best place that was found, so on this face every site can act as the step's edge, and the terraces have no paths of their own. The precursor's carbon has no sink in the model's main runs, so any that stays shuts the face, and limits the growth by assumption. A lack of deposition by the precursor alone, or a window's upper end, is therefore no sign that it's stable. In the other limit, if its carbon can also become graphite with no barrier, which may be too easy, the precursor alone first goes on depositing at 300 °C in rev-vdW-DF2. Only bare C atoms and chains become graphite, so any other fragments can jam the face, and delay that by over 100 K. MoO3 leaves as fast as its vapour pressure in the model allows at 350 °C in RPBE. That rate is an upper bound, and the pressure can be several powers of ten off, so any etching, onset or end of growth there is unsure. Up to 400 °C the film is etched as MoO3 in only some functionals (350 °C in RPBE), so that may be their error. At 350 °C that gas's vapour pressure is about 1e-16 Pa in rev-vdW-DF2, 1e-20 Pa in r²SCAN+rVV10, 1e-17 Pa in optB88-vdW and 1e-5 Pa in RPBE. Near or below the simulated amounts of C* and O*, DFT's layers rebuild the face or react, so their saturation is unsure, and a real face may go on reacting.", "rev-vdW-DF2": 623.0, "r²SCAN+rVV10": 673.0, "optB88-vdW": 648.0}], "agreement": {"margin": 25.0, "all methods": {"on_each_member's_sign": {"agree": 3, "disagree": 0}, "on_each_pair's_order": {"agree": 2, "disagree": 0, "too_close_to_tell": 1}}, "r²SCAN+rVV10 against rev-vdW-DF2": {"on_each_member's_sign": {"agree": 3, "disagree": 0}, "on_each_pair's_order": {"agree": 2, "disagree": 0, "too_close_to_tell": 1}, "mean_difference": 41.7, "mean_absolute_difference_as_percent_of_the_mean_size": 6.1, "mean_absolute_difference_in_changes_between_members_as_percent_of_their_mean_size": 14.3}, "optB88-vdW against rev-vdW-DF2": {"on_each_member's_sign": {"agree": 3, "disagree": 0}, "on_each_pair's_order": {"agree": 2, "disagree": 0, "too_close_to_tell": 1}, "mean_difference": 16.7, "mean_absolute_difference_as_percent_of_the_mean_size": 2.4, "mean_absolute_difference_in_changes_between_members_as_percent_of_their_mean_size": 14.3}}}, {"quantity": "the lowest temperature at which one dose of the precursor by itself leaves a C atom a nm² in broken ligands, in K", "methods_and_checks": ["Our own mean-field simulations of thermal ALD on one face of the film, every 25 °C from 50 to 650 °C, with rate constants from plane-wave DFT: rev-vdW-DF2's structures and vibrations, and each functional's single points. Doses are 10 Pa of the precursor for 2 s and 100 Pa of each co-reactant for 10 s. optB88-vdW is close kin to rev-vdW-DF2, and RPBE has no dispersion, which can give a molecule a false barrier to landing. The model has only the film's own surface and buries free carbon only where a quantity says so, so it can miss the decomposition that ends a real window. It assumes that by-products never return, so that an uphill cycle can run, that a dose of Si or B limits itself, and that just one layer of a compound film can react in a cycle, and mixes freely. It also assumes that H and a co-reactant's own species don't crowd the precursor's, though in DFT's layers they do. Many windows rest on that, so a note gives rev-vdW-DF2's value with shared crowding where it differs. Each cycle has its own list of steps, whose choice can change a carbon-bearing precursor's growth hundreds of times, and decide whether there is any. A full layer can jam, since a step's products need their whole size in it, which can give a false lack of growth. Growth can be very sensitive to those sizes: making one residue 7% smaller cut one cycle's a hundredfold, and giving fragments that differ only in H their own sizes, in place of one, moved some onsets by over 200 K, in several functionals alike. Growth counts as the film's where it's near its composition, the precursor doesn't go on depositing with its residues, and no one foreign solid stays favoured, with over one atom a nm² of its foreign elements on the face, through all the doses (in unlimited growth, the precursor's) of the last cycle, or of most of the last ones where they swing. One usually is after some dose, so a real film may be impure. Growth doesn't count as self-limited where a longer dose of the precursor, or of a co-reactant with Al or Zn, was found to raise the deposit steeply, to several layers. All four functionals put every checked deposition from a halide, a carbonyl or RuO4 too far uphill, by about half of its enthalpy's mean size, so a lack of growth, or etching, may be false even where they agree. This model missed our pass mark against published processes (70% of each outcome right, and temperatures within 50 K, better than guessing their median and 75% in order). So did an earlier version, whose cases guided its changes. It ran at its own doses, on flat faces, and is fitted to no case, but wasn't built blind to any. Growth counted, self-limited or not, at any temperature that the paper tried, unless one foreign solid stayed favoured. The figures are rev-vdW-DF2's. Its new cases are too few for a pass. Of 6 processes that grew the metal, it grew it in 3, but all of those are just old cases with one more dose. In 6 that grew an oxide or a nitride, it grew no metal, but nothing else either. For 7 precursors, its temperatures of decomposition were a mean 219 K from the published ones (42% of the absolute temperature; +162 K with its sign), or 120 K (23%; +40 K) if their carbon can become graphite, against 85 K for guessing their median. Many of the published ones are only upper bounds, and one is disputed. On the old cases, which are no test of the changes, it grew the metal in 19 of the 24 that did (RPBE in 4, and rev-vdW-DF2 in 2 if every adsorbate crowds every other), and wrongly in 3 of the 11 that didn't. It was off by 78 K (16%; +58 K) in 18 lowest reported temperatures of growth, against 47 K for guessing, and by 267 K (50%; +255 K) in 8 of decomposition, or 126 K (24%; +37 K) with graphite, against 86 K. Temperatures outside 50 to 650 °C count as those ends, and without graphite 9 of the 15 precursors didn't decompose below 650 °C. Most of the processes that grew the metal burn the ligands of Ru, Rh or Ir, and none confirms the model's growth from a chloride, or of a silicide or an aluminide. The model also missed our pass mark on published processes for Co, Cu, Ni, Pt, W and four nitrides, with no silicide or aluminide among them. They were listed beforehand, but the model was then changed after runs on closely related cycles, and a few weren't calculated. In rev-vdW-DF2 it grew the metal in 13 of 15 that did (7 if every adsorbate crowds every other, and 4 in RPBE), though two of those were only a Cu precursor's own decomposition. The count stayed at 13 until more of nitrogen's steps were added, which made it 14, but that came after these results had been seen, so the gain is no test. It grew the metal in just 2 of 12 more that had been set aside as poorer tests. It grew a conducting nitride in 2 of 10 that did, and only from 450 °C. Of 28 that gave an oxide, another nitride or nothing, it wrongly grew the conductor in 11 (4 with that crowding), and nothing in 14. With O₂ or O₃ as the only co-reactant, all 12 processes of Co, Cu, Ni and W really gave oxides, but it gave the metal in 7. It was off by a mean 122 K (23% of the absolute temperature; +89 K with its sign) in 11 lowest reported temperatures of growth, most of all on the nitrides, against 79 K for guessing their median. In 11 temperatures of decomposition, many only bounds and none on Cu or Ni, it was off by 264 K (51%; +264 K), or 135 K (26%; +84 K) with graphite, against 66 K. Those figures count as 650 °C the 2 that didn't grow below that, and the 7 that didn't decompose (1 with graphite)."], "members": [{"member": "Mo(110)", "note": "Perhaps lower in rev-vdW-DF2, r²SCAN+rVV10, optB88-vdW and RPBE. The precursor's carbon has no sink in the model's main runs, so any that stays shuts the face, and limits the growth by assumption. A lack of deposition by the precursor alone, or a window's upper end, is therefore no sign that it's stable. In the other limit, if its carbon can also become graphite with no barrier, which may be too easy, the precursor alone first goes on depositing at 525 °C in rev-vdW-DF2. Only bare C atoms and chains become graphite, so any other fragments can jam the face, and delay that by over 100 K.", "rev-vdW-DF2": 323.0, "r²SCAN+rVV10": 323.0, "optB88-vdW": 323.0, "RPBE": 323.0}, {"member": "Mo(111)", "note": "Perhaps lower in rev-vdW-DF2, r²SCAN+rVV10, optB88-vdW and RPBE. The precursor's carbon has no sink in the model's main runs, so any that stays shuts the face, and limits the growth by assumption. A lack of deposition by the precursor alone, or a window's upper end, is therefore no sign that it's stable. In the other limit, if its carbon can also become graphite with no barrier, which may be too easy, the precursor alone first goes on depositing at 225 °C in rev-vdW-DF2. Only bare C atoms and chains become graphite, so any other fragments can jam the face, and delay that by over 100 K. Near or below the simulated amounts of N*, DFT's layers rebuild the face or react, so their saturation is unsure, and a real face may go on reacting.", "rev-vdW-DF2": 323.0, "r²SCAN+rVV10": 323.0, "optB88-vdW": 323.0, "RPBE": 323.0}, {"member": "Mo(321)", "note": "Perhaps lower in rev-vdW-DF2, r²SCAN+rVV10, optB88-vdW and RPBE. In the model all sites are alike, and each fragment and top has the best place that was found, so on this face every site can act as the step's edge, and the terraces have no paths of their own. The precursor's carbon has no sink in the model's main runs, so any that stays shuts the face, and limits the growth by assumption. A lack of deposition by the precursor alone, or a window's upper end, is therefore no sign that it's stable. In the other limit, if its carbon can also become graphite with no barrier, which may be too easy, the precursor alone first goes on depositing at 300 °C in rev-vdW-DF2. Only bare C atoms and chains become graphite, so any other fragments can jam the face, and delay that by over 100 K. Near or below the simulated amounts of C*, DFT's layers rebuild the face or react, so their saturation is unsure, and a real face may go on reacting.", "rev-vdW-DF2": 323.0, "r²SCAN+rVV10": 323.0, "optB88-vdW": 323.0, "RPBE": 323.0}], "agreement": {"margin": 25.0, "all methods but RPBE": {"on_each_member's_sign": {"agree": 3, "disagree": 0}, "on_each_pair's_order": {"agree": 0, "disagree": 0, "too_close_to_tell": 3}}, "all methods": {"on_each_member's_sign": {"agree": 3, "disagree": 0}, "on_each_pair's_order": {"agree": 0, "disagree": 0, "too_close_to_tell": 3}}, "r²SCAN+rVV10 against rev-vdW-DF2": {"on_each_member's_sign": {"agree": 3, "disagree": 0}, "on_each_pair's_order": {"agree": 0, "disagree": 0, "too_close_to_tell": 3}, "mean_difference": 0.0, "mean_absolute_difference_as_percent_of_the_mean_size": 0.0, "mean_absolute_difference_in_changes_between_members_as_percent_of_their_mean_size": null}, "optB88-vdW against rev-vdW-DF2": {"on_each_member's_sign": {"agree": 3, "disagree": 0}, "on_each_pair's_order": {"agree": 0, "disagree": 0, "too_close_to_tell": 3}, "mean_difference": 0.0, "mean_absolute_difference_as_percent_of_the_mean_size": 0.0, "mean_absolute_difference_in_changes_between_members_as_percent_of_their_mean_size": null}, "RPBE against rev-vdW-DF2": {"on_each_member's_sign": {"agree": 3, "disagree": 0}, "on_each_pair's_order": {"agree": 0, "disagree": 0, "too_close_to_tell": 3}, "mean_difference": 0.0, "mean_absolute_difference_as_percent_of_the_mean_size": 0.0, "mean_absolute_difference_in_changes_between_members_as_percent_of_their_mean_size": null}}}, {"quantity": "the lowest temperature at which the precursor by itself goes on depositing if its carbon can also become graphite with no barrier, in K", "methods_and_checks": ["Our own mean-field simulations of thermal ALD on one face of the film, every 25 °C from 50 to 650 °C, with rate constants from plane-wave DFT: rev-vdW-DF2's structures and vibrations, and each functional's single points. Doses are 10 Pa of the precursor for 2 s and 100 Pa of each co-reactant for 10 s. optB88-vdW is close kin to rev-vdW-DF2, and RPBE has no dispersion, which can give a molecule a false barrier to landing. The model has only the film's own surface and buries free carbon only where a quantity says so, so it can miss the decomposition that ends a real window. It assumes that by-products never return, so that an uphill cycle can run, that a dose of Si or B limits itself, and that just one layer of a compound film can react in a cycle, and mixes freely. It also assumes that H and a co-reactant's own species don't crowd the precursor's, though in DFT's layers they do. Many windows rest on that, so a note gives rev-vdW-DF2's value with shared crowding where it differs. Each cycle has its own list of steps, whose choice can change a carbon-bearing precursor's growth hundreds of times, and decide whether there is any. A full layer can jam, since a step's products need their whole size in it, which can give a false lack of growth. Growth can be very sensitive to those sizes: making one residue 7% smaller cut one cycle's a hundredfold, and giving fragments that differ only in H their own sizes, in place of one, moved some onsets by over 200 K, in several functionals alike. Growth counts as the film's where it's near its composition, the precursor doesn't go on depositing with its residues, and no one foreign solid stays favoured, with over one atom a nm² of its foreign elements on the face, through all the doses (in unlimited growth, the precursor's) of the last cycle, or of most of the last ones where they swing. One usually is after some dose, so a real film may be impure. Growth doesn't count as self-limited where a longer dose of the precursor, or of a co-reactant with Al or Zn, was found to raise the deposit steeply, to several layers. All four functionals put every checked deposition from a halide, a carbonyl or RuO4 too far uphill, by about half of its enthalpy's mean size, so a lack of growth, or etching, may be false even where they agree. This model missed our pass mark against published processes (70% of each outcome right, and temperatures within 50 K, better than guessing their median and 75% in order). So did an earlier version, whose cases guided its changes. It ran at its own doses, on flat faces, and is fitted to no case, but wasn't built blind to any. Growth counted, self-limited or not, at any temperature that the paper tried, unless one foreign solid stayed favoured. The figures are rev-vdW-DF2's. Its new cases are too few for a pass. Of 6 processes that grew the metal, it grew it in 3, but all of those are just old cases with one more dose. In 6 that grew an oxide or a nitride, it grew no metal, but nothing else either. For 7 precursors, its temperatures of decomposition were a mean 219 K from the published ones (42% of the absolute temperature; +162 K with its sign), or 120 K (23%; +40 K) if their carbon can become graphite, against 85 K for guessing their median. Many of the published ones are only upper bounds, and one is disputed. On the old cases, which are no test of the changes, it grew the metal in 19 of the 24 that did (RPBE in 4, and rev-vdW-DF2 in 2 if every adsorbate crowds every other), and wrongly in 3 of the 11 that didn't. It was off by 78 K (16%; +58 K) in 18 lowest reported temperatures of growth, against 47 K for guessing, and by 267 K (50%; +255 K) in 8 of decomposition, or 126 K (24%; +37 K) with graphite, against 86 K. Temperatures outside 50 to 650 °C count as those ends, and without graphite 9 of the 15 precursors didn't decompose below 650 °C. Most of the processes that grew the metal burn the ligands of Ru, Rh or Ir, and none confirms the model's growth from a chloride, or of a silicide or an aluminide. The model also missed our pass mark on published processes for Co, Cu, Ni, Pt, W and four nitrides, with no silicide or aluminide among them. They were listed beforehand, but the model was then changed after runs on closely related cycles, and a few weren't calculated. In rev-vdW-DF2 it grew the metal in 13 of 15 that did (7 if every adsorbate crowds every other, and 4 in RPBE), though two of those were only a Cu precursor's own decomposition. The count stayed at 13 until more of nitrogen's steps were added, which made it 14, but that came after these results had been seen, so the gain is no test. It grew the metal in just 2 of 12 more that had been set aside as poorer tests. It grew a conducting nitride in 2 of 10 that did, and only from 450 °C. Of 28 that gave an oxide, another nitride or nothing, it wrongly grew the conductor in 11 (4 with that crowding), and nothing in 14. With O₂ or O₃ as the only co-reactant, all 12 processes of Co, Cu, Ni and W really gave oxides, but it gave the metal in 7. It was off by a mean 122 K (23% of the absolute temperature; +89 K with its sign) in 11 lowest reported temperatures of growth, most of all on the nitrides, against 79 K for guessing their median. In 11 temperatures of decomposition, many only bounds and none on Cu or Ni, it was off by 264 K (51%; +264 K), or 135 K (26%; +84 K) with graphite, against 66 K. Those figures count as 650 °C the 2 that didn't grow below that, and the 7 that didn't decompose (1 with graphite)."], "members": [{"member": "Mo(110)", "note": "No temperature can be given in RPBE. The precursor's carbon has no sink in the model's main runs, so any that stays shuts the face, and limits the growth by assumption. A lack of deposition by the precursor alone, or a window's upper end, is therefore no sign that it's stable. In the other limit, if its carbon can also become graphite with no barrier, which may be too easy, the precursor alone first goes on depositing at 525 °C in rev-vdW-DF2. Only bare C atoms and chains become graphite, so any other fragments can jam the face, and delay that by over 100 K.", "rev-vdW-DF2": 798.0, "r²SCAN+rVV10": 848.0, "optB88-vdW": 798.0}, {"member": "Mo(111)", "note": "No temperature can be given in RPBE. Perhaps lower in optB88-vdW. With shared crowding, 323 K. The precursor's carbon has no sink in the model's main runs, so any that stays shuts the face, and limits the growth by assumption. A lack of deposition by the precursor alone, or a window's upper end, is therefore no sign that it's stable. In the other limit, if its carbon can also become graphite with no barrier, which may be too easy, the precursor alone first goes on depositing at 225 °C in rev-vdW-DF2. Only bare C atoms and chains become graphite, so any other fragments can jam the face, and delay that by over 100 K. Near or below the simulated amounts of N*, DFT's layers rebuild the face or react, so their saturation is unsure, and a real face may go on reacting.", "rev-vdW-DF2": 498.0, "r²SCAN+rVV10": 523.0, "optB88-vdW": 323.0}, {"member": "Mo(321)", "note": "No temperature can be given in RPBE. With shared crowding, 323 K. In the model all sites are alike, and each fragment and top has the best place that was found, so on this face every site can act as the step's edge, and the terraces have no paths of their own. The precursor's carbon has no sink in the model's main runs, so any that stays shuts the face, and limits the growth by assumption. A lack of deposition by the precursor alone, or a window's upper end, is therefore no sign that it's stable. In the other limit, if its carbon can also become graphite with no barrier, which may be too easy, the precursor alone first goes on depositing at 300 °C in rev-vdW-DF2. Only bare C atoms and chains become graphite, so any other fragments can jam the face, and delay that by over 100 K. Near or below the simulated amounts of C*, DFT's layers rebuild the face or react, so their saturation is unsure, and a real face may go on reacting.", "rev-vdW-DF2": 573.0, "r²SCAN+rVV10": 573.0, "optB88-vdW": 573.0}], "agreement": {"margin": 25.0, "all methods": {"on_each_member's_sign": {"agree": 3, "disagree": 0}, "on_each_pair's_order": {"agree": 3, "disagree": 0}}, "r²SCAN+rVV10 against rev-vdW-DF2": {"on_each_member's_sign": {"agree": 3, "disagree": 0}, "on_each_pair's_order": {"agree": 3, "disagree": 0}, "mean_difference": 25.0, "mean_absolute_difference_as_percent_of_the_mean_size": 4.0, "mean_absolute_difference_in_changes_between_members_as_percent_of_their_mean_size": 16.7}, "optB88-vdW against rev-vdW-DF2": {"on_each_member's_sign": {"agree": 3, "disagree": 0}, "on_each_pair's_order": {"agree": 3, "disagree": 0}, "mean_difference": -58.3, "mean_absolute_difference_as_percent_of_the_mean_size": 9.4, "mean_absolute_difference_in_changes_between_members_as_percent_of_their_mean_size": 58.3}}}, {"quantity": "the width of the film's window of self-limited growth up to 400 °C, in K (25 for each temperature in it)", "methods_and_checks": ["Our own mean-field simulations of thermal ALD on one face of the film, every 25 °C from 50 to 650 °C, with rate constants from plane-wave DFT: rev-vdW-DF2's structures and vibrations, and each functional's single points. Doses are 10 Pa of the precursor for 2 s and 100 Pa of each co-reactant for 10 s. optB88-vdW is close kin to rev-vdW-DF2, and RPBE has no dispersion, which can give a molecule a false barrier to landing. The model has only the film's own surface and buries free carbon only where a quantity says so, so it can miss the decomposition that ends a real window. It assumes that by-products never return, so that an uphill cycle can run, that a dose of Si or B limits itself, and that just one layer of a compound film can react in a cycle, and mixes freely. It also assumes that H and a co-reactant's own species don't crowd the precursor's, though in DFT's layers they do. Many windows rest on that, so a note gives rev-vdW-DF2's value with shared crowding where it differs. Each cycle has its own list of steps, whose choice can change a carbon-bearing precursor's growth hundreds of times, and decide whether there is any. A full layer can jam, since a step's products need their whole size in it, which can give a false lack of growth. Growth can be very sensitive to those sizes: making one residue 7% smaller cut one cycle's a hundredfold, and giving fragments that differ only in H their own sizes, in place of one, moved some onsets by over 200 K, in several functionals alike. Growth counts as the film's where it's near its composition, the precursor doesn't go on depositing with its residues, and no one foreign solid stays favoured, with over one atom a nm² of its foreign elements on the face, through all the doses (in unlimited growth, the precursor's) of the last cycle, or of most of the last ones where they swing. One usually is after some dose, so a real film may be impure. Growth doesn't count as self-limited where a longer dose of the precursor, or of a co-reactant with Al or Zn, was found to raise the deposit steeply, to several layers. All four functionals put every checked deposition from a halide, a carbonyl or RuO4 too far uphill, by about half of its enthalpy's mean size, so a lack of growth, or etching, may be false even where they agree. This model missed our pass mark against published processes (70% of each outcome right, and temperatures within 50 K, better than guessing their median and 75% in order). So did an earlier version, whose cases guided its changes. It ran at its own doses, on flat faces, and is fitted to no case, but wasn't built blind to any. Growth counted, self-limited or not, at any temperature that the paper tried, unless one foreign solid stayed favoured. The figures are rev-vdW-DF2's. Its new cases are too few for a pass. Of 6 processes that grew the metal, it grew it in 3, but all of those are just old cases with one more dose. In 6 that grew an oxide or a nitride, it grew no metal, but nothing else either. For 7 precursors, its temperatures of decomposition were a mean 219 K from the published ones (42% of the absolute temperature; +162 K with its sign), or 120 K (23%; +40 K) if their carbon can become graphite, against 85 K for guessing their median. Many of the published ones are only upper bounds, and one is disputed. On the old cases, which are no test of the changes, it grew the metal in 19 of the 24 that did (RPBE in 4, and rev-vdW-DF2 in 2 if every adsorbate crowds every other), and wrongly in 3 of the 11 that didn't. It was off by 78 K (16%; +58 K) in 18 lowest reported temperatures of growth, against 47 K for guessing, and by 267 K (50%; +255 K) in 8 of decomposition, or 126 K (24%; +37 K) with graphite, against 86 K. Temperatures outside 50 to 650 °C count as those ends, and without graphite 9 of the 15 precursors didn't decompose below 650 °C. Most of the processes that grew the metal burn the ligands of Ru, Rh or Ir, and none confirms the model's growth from a chloride, or of a silicide or an aluminide. The model also missed our pass mark on published processes for Co, Cu, Ni, Pt, W and four nitrides, with no silicide or aluminide among them. They were listed beforehand, but the model was then changed after runs on closely related cycles, and a few weren't calculated. In rev-vdW-DF2 it grew the metal in 13 of 15 that did (7 if every adsorbate crowds every other, and 4 in RPBE), though two of those were only a Cu precursor's own decomposition. The count stayed at 13 until more of nitrogen's steps were added, which made it 14, but that came after these results had been seen, so the gain is no test. It grew the metal in just 2 of 12 more that had been set aside as poorer tests. It grew a conducting nitride in 2 of 10 that did, and only from 450 °C. Of 28 that gave an oxide, another nitride or nothing, it wrongly grew the conductor in 11 (4 with that crowding), and nothing in 14. With O₂ or O₃ as the only co-reactant, all 12 processes of Co, Cu, Ni and W really gave oxides, but it gave the metal in 7. It was off by a mean 122 K (23% of the absolute temperature; +89 K with its sign) in 11 lowest reported temperatures of growth, most of all on the nitrides, against 79 K for guessing their median. In 11 temperatures of decomposition, many only bounds and none on Cu or Ni, it was off by 264 K (51%; +264 K), or 135 K (26%; +84 K) with graphite, against 66 K. Those figures count as 650 °C the 2 that didn't grow below that, and the 7 that didn't decompose (1 with graphite)."], "members": [{"member": "Mo(110)", "note": "The precursor's carbon has no sink in the model's main runs, so any that stays shuts the face, and limits the growth by assumption. A lack of deposition by the precursor alone, or a window's upper end, is therefore no sign that it's stable. In the other limit, if its carbon can also become graphite with no barrier, which may be too easy, the precursor alone first goes on depositing at 525 °C in rev-vdW-DF2. Only bare C atoms and chains become graphite, so any other fragments can jam the face, and delay that by over 100 K. Near or below the simulated amounts of O*, DFT's layers rebuild the face or react, so their saturation is unsure, and a real face may go on reacting.", "rev-vdW-DF2": 0.0, "r²SCAN+rVV10": 0.0, "optB88-vdW": 0.0, "RPBE": 0.0}, {"member": "Mo(111)", "note": "With shared crowding, 0 K. The precursor's own deposition leaves 0 K of rev-vdW-DF2's window if its carbon can also become graphite with no barrier. At 375 °C rev-vdW-DF2 favours solid MoC after Mo(N(CH3)2)4, by 0.30 eV an atom; and MoO2 after O2, by 1.53 eV an atom. The model keeps such atoms on top, for another dose to remove, so a real film may be less pure, or that solid. The precursor's carbon has no sink in the model's main runs, so any that stays shuts the face, and limits the growth by assumption. A lack of deposition by the precursor alone, or a window's upper end, is therefore no sign that it's stable. In the other limit, if its carbon can also become graphite with no barrier, which may be too easy, the precursor alone first goes on depositing at 225 °C in rev-vdW-DF2. Only bare C atoms and chains become graphite, so any other fragments can jam the face, and delay that by over 100 K. MoO3 leaves as fast as its vapour pressure in the model allows at 625 to 650 °C in rev-vdW-DF2; 300 to 375 °C in RPBE. That rate is an upper bound, and the pressure can be several powers of ten off, so any etching, onset or end of growth there is unsure. Up to 400 °C the film is etched as MoO3 in only some functionals (325 to 400 °C in RPBE), so that may be their error. At 325 °C that gas's vapour pressure is about 1e-17 Pa in rev-vdW-DF2, 1e-21 Pa in r²SCAN+rVV10, 1e-19 Pa in optB88-vdW and 1e-6 Pa in RPBE. Near or below the simulated amounts of N* and O*, DFT's layers rebuild the face or react, so their saturation is unsure, and a real face may go on reacting.", "rev-vdW-DF2": 75.0, "r²SCAN+rVV10": 50.0, "optB88-vdW": 50.0, "RPBE": 0.0}, {"member": "Mo(321)", "note": "With shared crowding, 0 K. The precursor's own deposition leaves 0 K of rev-vdW-DF2's window if its carbon can also become graphite with no barrier. At 375 °C rev-vdW-DF2 favours solid MoC after Mo(N(CH3)2)4, by 0.31 eV an atom; and MoO2 after O2, by 1.53 eV an atom; and MoO2 after H2, by 0.40 eV an atom. The model keeps such atoms on top, for another dose to remove, so a real film may be less pure, or that solid. In the model all sites are alike, and each fragment and top has the best place that was found, so on this face every site can act as the step's edge, and the terraces have no paths of their own. The precursor's carbon has no sink in the model's main runs, so any that stays shuts the face, and limits the growth by assumption. A lack of deposition by the precursor alone, or a window's upper end, is therefore no sign that it's stable. In the other limit, if its carbon can also become graphite with no barrier, which may be too easy, the precursor alone first goes on depositing at 300 °C in rev-vdW-DF2. Only bare C atoms and chains become graphite, so any other fragments can jam the face, and delay that by over 100 K. MoO3 leaves as fast as its vapour pressure in the model allows at 350 °C in RPBE. That rate is an upper bound, and the pressure can be several powers of ten off, so any etching, onset or end of growth there is unsure. Up to 400 °C the film is etched as MoO3 in only some functionals (350 °C in RPBE), so that may be their error. At 350 °C that gas's vapour pressure is about 1e-16 Pa in rev-vdW-DF2, 1e-20 Pa in r²SCAN+rVV10, 1e-17 Pa in optB88-vdW and 1e-5 Pa in RPBE. Near or below the simulated amounts of C* and O*, DFT's layers rebuild the face or react, so their saturation is unsure, and a real face may go on reacting.", "rev-vdW-DF2": 75.0, "r²SCAN+rVV10": 25.0, "optB88-vdW": 50.0, "RPBE": 0.0}], "agreement": {"margin": 25.0, "all methods but RPBE": {"on_each_member's_sign": {"agree": 1, "disagree": 0, "too_close_to_tell": 2}, "on_each_pair's_order": {"agree": 1, "disagree": 0, "too_close_to_tell": 2}}, "all methods": {"on_each_member's_sign": {"agree": 0, "disagree": 0, "too_close_to_tell": 3}, "on_each_pair's_order": {"agree": 0, "disagree": 0, "too_close_to_tell": 3}}, "r²SCAN+rVV10 against rev-vdW-DF2": {"on_each_member's_sign": {"agree": 1, "disagree": 0, "too_close_to_tell": 2}, "on_each_pair's_order": {"agree": 1, "disagree": 0, "too_close_to_tell": 2}, "mean_difference": -25.0, "mean_absolute_difference_as_percent_of_the_mean_size": 50.0, "mean_absolute_difference_in_changes_between_members_as_percent_of_their_mean_size": 66.7}, "optB88-vdW against rev-vdW-DF2": {"on_each_member's_sign": {"agree": 2, "disagree": 0, "too_close_to_tell": 1}, "on_each_pair's_order": {"agree": 2, "disagree": 0, "too_close_to_tell": 1}, "mean_difference": -16.7, "mean_absolute_difference_as_percent_of_the_mean_size": 33.3, "mean_absolute_difference_in_changes_between_members_as_percent_of_their_mean_size": 33.3}, "RPBE against rev-vdW-DF2": {"on_each_member's_sign": {"agree": 0, "disagree": 0, "too_close_to_tell": 3}, "on_each_pair's_order": {"agree": 0, "disagree": 0, "too_close_to_tell": 3}, "mean_difference": -50.0, "mean_absolute_difference_as_percent_of_the_mean_size": 100.0, "mean_absolute_difference_in_changes_between_members_as_percent_of_their_mean_size": 100.0}}}]}